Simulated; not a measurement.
{"title": "Cl dissolved in VC, between its sites and at its vacancies", "series": ["Cl in conducting carbides, at vacancies", "Cl in conducting carbides, between the sites", "Light impurities in VC, at C vacancies", "Light impurities in VC, at V vacancies", "Light impurities in VC, between the sites"], "method": "Plane-wave PAW DFT in VASP 6.6.1, in a neutral periodic cell of the ideal crystal, of fixed size, with no spin–orbit coupling. The supercells have no spin, though PBEsol tested the guest's main structures for a moment. The learned potentials PET-OMat-S 1.0 and PET-MAD-S 1.6 proposed structures and shaped the optimiser's steps, and give none of the values. r²SCAN relaxed them with quicker settings: a coarse 2×2×2 k-mesh, a smearing of 0.2 eV, a cutoff of 400 eV, and softer PAW datasets, some with fewer semicore shells. Those also gave the guest's force constants, by central differences with the host held still. Its final energies are single points at 500 eV, with the recommended or harder datasets, on a 5×5×5 mesh in the coarse mesh's density (Harris's energy), extrapolated from a smearing of 0.1 eV to none. For those each structure was given any symmetry that it had within 0.1 Å, and stretched to those datasets' lattice, which was relaxed at 800 eV. r²SCAN+rVV10, PBEsol and RPBE gave single points at those structures on the coarse mesh, stretched to each one's own lattice (for r²SCAN+rVV10 only to first order, by the pressure), and take r²SCAN's correction for the mesh and its force constants. Each relaxed its own gases and elements.", "search": "Each potential relaxed the guest from starts all over the crystal and within 2.8 Å of each vacancy, and shook the lowest forms. Forms with a neighbour of another element in the vacancy, and the guest at that neighbour's site, were also sought. r²SCAN screened the unlike low ones by single points, and relaxed the likeliest. A lower form can be missed, and the guest meets no other defect or guest. Twenty random cases were searched again, harder and from another seed but with the same potentials. They gave no lower interstitial, and one trap that was 0.04 eV lower. ", "definitions": "A solution energy is that of putting one guest atom in the crystal, in the lowest form found, and is positive where that costs energy. It's static unless it has the zero-point energies, of the guest and the gas alone. At a vacancy the guest may take the empty site or lie beside it, and the removed atom joins its own pure element (diamond; body-centred cubic V), so those energies are lower in a crystal that is poor in that element, and the sites are not for one equilibrium. A binding energy is that gained when an interstitial guest meets a vacancy that is already there. A solubility is the guests per host atom in equilibrium with 1 bar of each named gas, for an ideal gas and guests that don't meet. Above about −2 it only says how far the guest's activity must fall for the solution to be dilute, and any compound that the guest forms with the host would cap it. Values at a temperature count the guest's own harmonic vibrations and its equivalent places, but not the host's vibrations, expansion, melting or changes of phase, which can be worth a decade or two. A relaxation volume is the defect's swelling of the crystal at a fixed shape: the rise in the cell's pressure times its volume, over the bulk modulus for an even scaling of the perfect crystal. A free crystal's can differ much where the crystal is anisotropic or its atoms shift under pressure, and a small one even in sign. The strain energy is roughly what the even swelling would release, and hasn't been taken off.", "known_errors": "We found no sound measurement for this sort of guest and host, so these values are unchecked. In tests, a still finer mesh moved solution and binding energies by up to 0.07 eV (6%) in eight cases, harder datasets at 600 eV by up to 0.04 eV (1%) in six, and a self-consistent density moved five solution energies by up to 0.03 eV (1%). Seventeen metals' vacancies were within 3% of a second program's. The fine mesh's own correction can be 0.6 eV (20 to 60%), so the other methods, which borrow it, aren't wholly independent. The cell's size wasn't tested. Relaxation volumes come from the coarse mesh, and were up to 12% off for five interstitials, and probably about 20% for copper's vacancy, though one doubtful test gave 50%.", "doubts": ["In tests with spin in another program, r²SCAN gave this crystal moments, alone or around a vacancy, which are probably an error of that functional. These runs leave them out.", "Some of these results are doubtful; see the notes after them."], "host": {"name": "VC", "structure": "rock salt", "space_group": "Fm-3m (225)", "r²SCAN lattice constants, Å": [4.147, 4.147, 4.147], "r²SCAN bulk modulus, under a uniform stretch with no relaxation, GPa": 322, "supercell": "128 sites, about 12 Å or more from their images", "formation energy, eV per atom": {"r²SCAN": -0.58, "r²SCAN+rVV10": -0.59, "PBEsol": -0.53, "RPBE": -0.48}, "r²SCAN mean Bader charges, e": {"V": 1.58, "C": -1.58}}, "forms": {"as an interstitial": {"solution energy, eV": {"from Cl₂ gas": {"static": {"r²SCAN": 5.4, "r²SCAN+rVV10": 5.32, "PBEsol": 5.2, "RPBE": 5.47}, "with zero-point energies": {"r²SCAN": 5.44, "r²SCAN+rVV10": 5.36, "PBEsol": 5.24, "RPBE": 5.51}}, "from HCl, leaving H₂": {"static": {"r²SCAN": 6.38, "r²SCAN+rVV10": 6.28, "PBEsol": 6.13, "RPBE": 6.38}, "with zero-point energies": {"r²SCAN": 6.39, "r²SCAN+rVV10": 6.29, "PBEsol": 6.14, "RPBE": 6.39}}}, "agreement": "r²SCAN, r²SCAN+rVV10, PBEsol and RPBE put the static solution energy from Cl₂ gas from 5.20 to 5.47 eV, a spread of 5% of r²SCAN's value.", "log₁₀ of the solubility in this form": {"under Cl₂": {"100 °C": {"r²SCAN": -77.2, "r²SCAN+rVV10": -76.0, "PBEsol": -74.4, "RPBE": -78.1}, "400 °C": {"r²SCAN": -44.5, "r²SCAN+rVV10": -43.8, "PBEsol": -42.9, "RPBE": -45.0}, "800 °C": {"r²SCAN": -29.2, "r²SCAN+rVV10": -28.8, "PBEsol": -28.3, "RPBE": -29.6}}, "under HCl and H₂": {"100 °C": {"r²SCAN": -90.5, "r²SCAN+rVV10": -89.2, "PBEsol": -87.2, "RPBE": -90.6}, "400 °C": {"r²SCAN": -52.0, "r²SCAN+rVV10": -51.3, "PBEsol": -50.2, "RPBE": -52.1}, "800 °C": {"r²SCAN": -34.1, "r²SCAN+rVV10": -33.7, "PBEsol": -33.0, "RPBE": -34.1}}}, "r²SCAN's lowest form": {"form": "The guest is on a site of C, 0.07 Å from its centre. An atom of C (3.3 Å from the guest) lies off the sites, or shares one.", "guest's nearest atoms' distances, Å": {"V": [2.32, 2.32, 2.36, 2.37, 2.37, 2.38], "C": [2.87, 2.87, 2.92, 2.92, 2.94, 2.94, 2.95, 2.95, 2.96, 2.97, 2.99, 2.99]}, "guest's Bader charge, e": -0.76, "guest's Bader volume, Å³": 14.1, "quanta of the guest's vibrations, meV": [37, 41, 41], "relaxation volume, Å³": 19.4, "strain energy of the fixed cell, eV": 0.33, "atoms around the guest (x y z from it, Å)": "V -0.01 0.06 -2.32; V 2.32 0.06 0.01; V -0.18 -2.35 0.18; V -2.37 0.06 0.03; V -0.03 0.06 2.37; V -0.04 2.38 0.04; C 0.13 -2.07 -1.98; C 1.98 -2.07 -0.13; C 2.04 0.04 2.08; C -2.08 0.04 -2.04; C 2.04 2.12 0.03; C -0.03 2.12 -2.04; C -2.14 -2.03 0.05; C -0.05 -2.03 2.14; C 2.09 0.16 -2.09; C -2.10 0.06 2.10; C -0.03 2.13 2.11; C -2.11 2.13 0.03; C 1.27 -2.80 -1.27"}}, "at the C vacancy": {"lone vacancy's formation energy, eV": {"r²SCAN": -0.55, "r²SCAN+rVV10": -0.45, "PBEsol": -0.58, "RPBE": -0.76}, "solution energy, with the making of the vacancy, eV": {"from Cl₂ gas": {"static": {"r²SCAN": 1.57, "r²SCAN+rVV10": 1.44, "PBEsol": 1.59, "RPBE": 1.97}, "with zero-point energies": {"r²SCAN": 1.62, "r²SCAN+rVV10": 1.49, "PBEsol": 1.64, "RPBE": 2.01}}, "from HCl, leaving H₂": {"static": {"r²SCAN": 2.55, "r²SCAN+rVV10": 2.41, "PBEsol": 2.53, "RPBE": 2.88}, "with zero-point energies": {"r²SCAN": 2.56, "r²SCAN+rVV10": 2.42, "PBEsol": 2.54, "RPBE": 2.89}}}, "binding energy, eV": {"static": {"r²SCAN": 3.28, "r²SCAN+rVV10": 3.42, "PBEsol": 3.03, "RPBE": 2.74}, "with zero-point energies": {"r²SCAN": 3.28, "r²SCAN+rVV10": 3.42, "PBEsol": 3.03, "RPBE": 2.74}}, "agreement": "r²SCAN, r²SCAN+rVV10, PBEsol and RPBE put the static binding energy from 2.74 to 3.42 eV, a spread of 21% of r²SCAN's value.", "log₁₀ of the vacancies per host atom that would trap half of the guests": {"100 °C": {"r²SCAN": -43.2, "r²SCAN+rVV10": -45.1, "PBEsol": -39.8, "RPBE": -35.9}, "400 °C": {"r²SCAN": -23.4, "r²SCAN+rVV10": -24.5, "PBEsol": -21.6, "RPBE": -19.4}, "800 °C": {"r²SCAN": -14.3, "r²SCAN+rVV10": -15.0, "PBEsol": -13.1, "RPBE": -11.8}}, "in r²SCAN": {"form": "The guest is on a site of C, 0.0 Å from its centre.", "guest's nearest atoms' distances, Å": {"V": [2.34, 2.34, 2.34, 2.34, 2.34, 2.34], "C": [2.93, 2.93, 2.93, 2.93, 2.93, 2.93, 2.93, 2.93, 2.93, 2.93, 2.93, 2.93]}, "guest's Bader charge, e": -0.76, "guest's Bader volume, Å³": 13.9, "quanta of the guest's vibrations, meV": [41, 41, 41], "relaxation volume, Å³": 11.5, "strain energy of the fixed cell, eV": 0.12, "atoms around the guest (x y z from it, Å)": "V -2.34 0.00 0.00; V 0.00 -2.34 0.00; V 0.00 0.00 2.34; V 0.00 0.00 -2.34; V 0.00 2.34 0.00; V 2.34 0.00 0.00; C 0.00 2.07 2.07; C 0.00 -2.07 -2.07; C 2.07 0.00 2.07; C 2.07 -2.07 0.00; C -2.07 0.00 -2.07; C -2.07 2.07 0.00; C 2.07 2.07 0.00; C 2.07 0.00 -2.07; C 0.00 2.07 -2.07; C -2.07 -2.07 0.00; C -2.07 0.00 2.07; C 0.00 -2.07 2.07"}}, "at the V vacancy": {"lone vacancy's formation energy, eV": {"r²SCAN": 4.51, "r²SCAN+rVV10": 4.73, "PBEsol": 4.19, "RPBE": 3.62}, "solution energy, with the making of the vacancy, eV": {"from Cl₂ gas": {"static": {"r²SCAN": 5.39, "r²SCAN+rVV10": 5.33, "PBEsol": 4.96, "RPBE": 5.18}, "with zero-point energies": {"r²SCAN": 5.43, "r²SCAN+rVV10": 5.38, "PBEsol": 5.01, "RPBE": 5.23}}, "from HCl, leaving H₂": {"static": {"r²SCAN": 6.36, "r²SCAN+rVV10": 6.3, "PBEsol": 5.9, "RPBE": 6.09}, "with zero-point energies": {"r²SCAN": 6.38, "r²SCAN+rVV10": 6.32, "PBEsol": 5.91, "RPBE": 6.11}}}, "binding energy, eV": {"static": {"r²SCAN": 4.52, "r²SCAN+rVV10": 4.72, "PBEsol": 4.42, "RPBE": 3.91}, "with zero-point energies": {"r²SCAN": 4.52, "r²SCAN+rVV10": 4.71, "PBEsol": 4.42, "RPBE": 3.9}}, "agreement": "r²SCAN, r²SCAN+rVV10, PBEsol and RPBE put the static binding energy from 3.91 to 4.72 eV, a spread of 18% of r²SCAN's value.", "log₁₀ of the vacancies per host atom that would trap half of the guests": {"100 °C": {"r²SCAN": -59.9, "r²SCAN+rVV10": -62.5, "PBEsol": -58.5, "RPBE": -51.6}, "400 °C": {"r²SCAN": -32.7, "r²SCAN+rVV10": -34.1, "PBEsol": -31.9, "RPBE": -28.1}, "800 °C": {"r²SCAN": -20.1, "r²SCAN+rVV10": -21.0, "PBEsol": -19.6, "RPBE": -17.2}}, "the lone vacancy, in r²SCAN": "Its lowest form found isn't the plain one. Sites with no atom of their own within 0.7 Å: V (0.0 Å from the emptied site), C (2.1 Å from the emptied site), C (2.1 Å from the emptied site). An atom of C (0.8 Å from the emptied site) lies off the sites, or shares one. An atom of C (0.8 Å from the emptied site) lies off the sites, or shares one.", "in r²SCAN": {"form": "The guest is on a site of C, 0.03 Å from its centre. Sites with no atom of their own within 0.7 Å: V (2.0 Å from the guest), C (4.1 Å from the guest). An atom of C (2.6 Å from the guest) lies off the sites, or shares one. An atom of C (2.6 Å from the guest) lies off the sites, or shares one.", "guest's nearest atoms' distances, Å": {"V": [2.32, 2.32, 2.32, 2.32, 2.34], "C": [2.64, 2.64, 2.8, 2.8, 2.8, 2.8, 2.93, 2.93, 2.94, 2.94, 2.95, 2.95, 2.95, 2.95]}, "guest's Bader charge, e": -0.69, "guest's Bader volume, Å³": 13.8, "quanta of the guest's vibrations, meV": [40, 44, 44], "relaxation volume, Å³": 8.4, "strain energy of the fixed cell, eV": 0.06, "atoms around the guest (x y z from it, Å)": "V 0.00 -2.32 -0.01; V -2.32 0.00 -0.01; V 2.32 0.00 -0.01; V 0.00 2.32 -0.01; V 0.00 0.00 -2.34; C 0.53 0.53 2.53; C -0.53 -0.53 2.53; C 1.88 0.05 2.08; C 0.05 1.88 2.08; C -0.05 -1.88 2.08; C -1.88 -0.05 2.08; C 2.07 -2.07 -0.02; C -2.07 2.07 -0.02; C 2.08 2.08 -0.03; C -2.08 -2.08 -0.03; C -2.08 0.00 -2.09; C 0.00 -2.08 -2.09; C 0.00 2.08 -2.09; C 2.08 0.00 -2.09"}}}, "notes_on_the_results": {"doubts": ["In the lowest interstitial at least one of the host's atoms has left its own site, which may take a high barrier. The values assume that such an atom stays near, though it may go off altogether and leave the guest with a vacancy. By the quicker settings, the guest in the undisturbed crystal lies about 6.4 eV higher, and would have a higher solution energy, a stronger binding to vacancies and perhaps a lower barrier, by up to that much.", "The fixed cell holds 0.33 eV of strain with the lowest interstitial, and in a larger one its energy would probably be lower by half of that or more."]}, "run_times": ["a perfect crystal, relaxed in r²SCAN in VASP, 4 runs (1 to 2 atoms): 64 to 152 s each on 32 vCPUs (AMD EPYC, Intel Xeon).", "a perfect crystal, relaxed in PBEsol in VASP, 3 runs (1 to 2 atoms): 40 to 49 s each on 32 vCPUs (AMD EPYC).", "a perfect crystal, relaxed in RPBE in VASP, 3 runs (1 to 2 atoms): 35 to 57 s each on 32 vCPUs (AMD EPYC, Intel Xeon).", "a perfect crystal, relaxed in r²SCAN+rVV10 in VASP, 3 runs (1 to 2 atoms): 68 to 111 s each on 32 vCPUs (AMD EPYC).", "a reference gas, relaxed in r²SCAN in VASP, with its vibrations, 3 runs (2 atoms): 197 to 272 s each on 16 vCPUs (AMD EPYC).", "a reference gas, relaxed in PBEsol in VASP, with its vibrations, 3 runs (2 atoms): 118 to 195 s each on 16 vCPUs (AMD EPYC).", "a reference gas, relaxed in RPBE in VASP, with its vibrations, 3 runs (2 atoms): 90 to 118 s each on 16 vCPUs (AMD EPYC).", "a reference gas, relaxed in r²SCAN+rVV10 in VASP, with its vibrations, 3 runs (2 atoms): 550 to 918 s each on 16 vCPUs (AMD EPYC).", "single points in r²SCAN and r²SCAN+rVV10 in VASP, with Bader charges by critic2, and r²SCAN's levels on the fine mesh, 12 runs (127 to 129 atoms): 2,909 to 20,462 s each on 32 vCPUs (AMD EPYC, Intel Xeon).", "a PBEsol single point in VASP, on the coarse mesh, 12 runs (127 to 129 atoms): 843 to 1,510 s each on 16 vCPUs (AMD EPYC, Intel Xeon).", "a RPBE single point in VASP, on the coarse mesh, 12 runs (127 to 129 atoms): 1,031 to 2,209 s each on 16 vCPUs (AMD EPYC, Intel Xeon).", "a search for forms and paths with the learned potential PET-OMat-S 1.0, which only proposes structures (129 atoms): 1,293 s on 8 vCPUs (Intel Xeon).", "a search for forms and paths with the learned potential PET-MAD-S 1.6, which only proposes structures (129 atoms): 2,618 s on 8 vCPUs (AMD EPYC).", "the choice of the next runs, with any further paths from the learned potential PET-OMat-S 1.0, 17 runs: 6 to 730 s each on 4 vCPUs (AMD EPYC, Intel Xeon).", "a r²SCAN single point in VASP, to screen a proposed structure, 100 runs (127 to 129 atoms): 737 to 2,677 s each on 16 vCPUs (AMD EPYC, Intel Xeon).", "a r²SCAN relaxation in VASP, with the guest's force constants, 6 runs (128 to 129 atoms): 2,219 to 6,093 s each on 32 vCPUs (AMD EPYC, Intel Xeon).", "a r²SCAN search for a saddle in VASP, with the guest's force constants and a descent to its ends, 9 runs (129 atoms): 6,776 to 20,093 s each on 32 vCPUs (AMD EPYC, Intel Xeon).", "the choice of the next runs, with any further paths from the learned potential PET-OMat-S 1.0, 6 runs: 5 to 319 s each on 16 vCPUs (AMD EPYC 9755, Intel Xeon 6975P-C).", "a learned potential's force constants, which shape the optimiser's steps (129 atoms): 53 s on 16 vCPUs (Intel Xeon 6975P-C).", "PBEsol single points in VASP, with and without spin, 4 runs (128 to 129 atoms): 1,942 to 2,624 s each on 16 vCPUs (AMD EPYC, Intel Xeon).", "a search for single sites' forms with the learned potential PET-MAD-S 1.6, which only proposes structures, 2 runs (127 atoms): 349 to 352 s each on 4 vCPUs (Intel Xeon).", "a search for single sites' forms with the learned potential PET-OMat-S 1.0, which only proposes structures, 2 runs (127 atoms): 249 to 253 s each on 4 vCPUs (Intel Xeon).", "a r²SCAN relaxation in VASP, 5 runs (127 atoms): 1,426 to 2,489 s each on 32 vCPUs (AMD EPYC, Intel Xeon).", "a search for the guest's forms at a vacancy with the learned potential PET-OMat-S 1.0, which only proposes structures, 4 runs (128 atoms): 105 to 280 s each on 8 vCPUs (AMD EPYC, Intel Xeon).", "a search for the guest's forms at a vacancy with the learned potential PET-MAD-S 1.6, which only proposes structures, 2 runs (128 atoms): 167 to 311 s each on 8 vCPUs (AMD EPYC)."]}